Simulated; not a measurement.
{"formula": "GdYBr3", "space_group": "C2/m", "property": "effective masses", "method": {"name": "r²SCAN+rVV10 without spin–orbit coupling or phonons, as the bare bands' conductivity masses, averaged over each edge's carriers at 300 K", "program": "The DFT code and BoltzTraP2 26.3.1", "known_error": "We have no test on magnets or on bands as narrow as its holes', whose masses depend strongly on the functional, and whose real carriers often hop as small polarons."}, "notes": ["A carrier's mass is the harmonic mean over directions.", "The distance to the next band is the least at one k-point, among the states within 0.1 eV of the edge.", "Spin–orbit coupling on its heavy atoms can change the masses markedly.", "The moments are held in their order, which a real crystal may have lost at 300 K. Another order, even of nearly the same energy, can halve or double a heavy mass.", "Values are capped at 50 mₑ. A heavier mass is only rough, and the interpolation's noise can make it far too light.", "The remaining notes are on the crystal's structure and ground state.", "r²SCAN+rVV10 can choose the wrong magnetic order, or give one to a crystal that really has none."], "caution": "Some of these results are doubtful; see the notes after them.", "structure": {"cell": {"a": 16.265, "b": 3.918, "c": 10.724, "beta": 118.9}, "sites": [["Gd", "4i", 0.1355, 0, 0.289], ["Y", "4i", 0.4182, 0, 0.0483], ["Br", "4i", 0.0487, 0, 0.7333], ["Br", "4i", 0.2264, 0, 0.1171], ["Br", "4i", 0.3425, 0, 0.4875]], "relaxed_in": "r²SCAN+rVV10", "starting_structure": "a guess, made by putting other elements into another crystal's structure, and relaxing or resizing it with learned potentials"}, "values": {"electron_mass_mₑ": 1.6, "electron_masses_by_direction_mₑ": {"along b": 0.81, "along c": 1.6, "normal to the bc plane": "over 50"}, "electron_density_of_states_mass_mₑ": 3.2, "effective_density_of_conduction_states_at_300_K_per_cm3": 1.4e+20, "distance_to_the_next_conduction_band_of_its_spin_eV": 0.0, "hole_mass_mₑ": 4.2, "hole_masses_by_direction_mₑ": {"along b": 2.0, "along a": 5.0, "normal to the ab plane": "over 50"}, "hole_density_of_states_mass_mₑ": 6.4, "effective_density_of_valence_states_at_300_K_per_cm3": 4.1e+20, "distance_to_the_next_valence_band_of_its_spin_eV": 0.0}, "ground_state": {"method": "r²SCAN+rVV10", "program": "dft", "energy_above_hull_meV_per_atom": 25, "magnetic_order": "antiferromagnetic"}, "notes_on_the_results": {"notes": ["Electrons: 0.81 mₑ along b, 1.56 along c and 130 normal to the bc plane, with a harmonic mean of 1.59. Their density-of-states mass, with all bands and valleys, is 3.17 mₑ. At the edge's own wavevector, the next band of its spin lies 0.30 eV higher. Among the states within 0.1 eV of the edge, that vertical distance falls to zero.", "Holes: 1.98 mₑ along b, 5.04 along a and 53 normal to the ab plane, with a harmonic mean of 4.15. Their density-of-states mass, with all bands and valleys, is 6.41 mₑ. At the edge's own wavevector, the next band of its spin lies 0.10 eV lower. Among the states within 0.1 eV of the edge, that vertical distance falls to zero.", "The gap of these bands, 0.52 eV, is well under HSE06's, 0.95, so their edges may be other states than the real ones, or have other shapes.", "The magnetic cell is twice as large as the crystal's primitive cell. That folds the bands, so the next band can be the same one, brought from another wavevector.", "The remaining notes are on the crystal's structure and ground state.", "The crystal's relaxation moved far from the starting structure.", "The crystal's strongest bonds, judged by their lengths, formed layers before its relaxation, and now form a three-dimensional network.", "At its size, the gap in r²SCAN+rVV10 is typically 20 to 40% too narrow, by our tests, and can be under half the real one."]}, "run_times": {"this_property": ["r²SCAN+rVV10 single point with band energies, 7 runs (20 atoms, 72 k-points, spin-polarised): from 36 s (bands at 2 k-points) to 2.4 min (bands at 320 k-points) on 16 vCPUs, summing to 11 min.", "BoltzTraP2, band interpolation and Boltzmann transport (20 atoms, 26 bands, 609 irreducible k-points): 24 s on 4 vCPUs (AMD EPYC).", "Together these used 2.9 vCPU-hours."]}}